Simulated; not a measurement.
{"reaction": "BCl3 + Si2Cl6 → BCl2SiCl3 + SiCl4", "what": "Silylation in the gas: Cl on B changes places with SiCl3 on the Si of Si2Cl6.", "about": "One reaction of two uncharged molecules in the gas. The first is a precursor for atomic layer or chemical vapour deposition, a fragment of one or the product of its earlier exchanges, and the other a co-reactant, etchant, by-product or radical that it may meet. Such reactions run where doses overlap, and are only analogues of those on a surface. The reaction was listed by rule, so the same pair may react faster in another way, and its molecules may never have been made. Each is taken as a monomer, though some, such as BH3 and many of Al's, dimerise. Formulas show which atoms are joined, and no multiple bonds.", "method": {"program": "PySCF 2.15.1, in Gaussian basis sets with density fitting. Elements beyond Kr have scalar-relativistic core potentials, and lighter ones no relativity.", "search": "The learned potential OrbMol-v2 searched each molecule's shapes, conformers and spins. It sought the path from random guesses with the bonds half made, and by drawing the free molecules together, and followed each saddle down on both sides. Isomers of one complex are taken to interconvert freely.", "structures": "The lowest few forms of each molecule and the lowest path's saddles were relaxed in ωB97X-D3(BJ), in def2-TZVP with def2-SVP on C and H. So were that path's intermediates, and the reactants' complex and the deepest one where the potential binds them by over 34 kJ/mol, in one whole spin. That functional also gave the harmonic vibrations (by finite differences), the dipoles, the Mayer bond orders and the Hirshfeld charges, whose free atoms are spherical, spin-restricted Hartree–Fock ones.", "energies": "Single points on those structures in def2-TZVPD, with no counterpoise correction. ωB97M-V is the main method, and each molecule has the spin that is lowest in it. Open shells are unrestricted, and so is a singlet saddle, pair's complex or molecule with a partly filled d shell, where ωB97X-D3(BJ) finds that lower. Those states were tested for stability only in that functional, from which the others start. The d⁰ molecules of Cr, Ru and Os were tested too, unless a doubt says otherwise, but are taken as open shells only where all four functionals prefer that by 8 kJ/mol or more, since exact exchange favours it. Other singlet molecules are restricted and untested. r²SCAN has no exact exchange, and usually puts barriers too low. Spin–orbit coupling is left out, but for the levels of free O, OH and halogen atoms, which are from separate first-order PBE0 runs in our DFT code.", "CCSD(T)": "On restricted Hartree–Fock orbitals with a frozen core, in def2-TZVPP, plus MP2's change on going to def2-QZVPP. It isn't extrapolated to a complete basis. Transition metals' outer s and p shells, and the d shells of Ga to Br and In to I, are correlated in these valence bases with no counterpoise correction, which overbinds their saddles and complexes (by up to 26 kJ/mol, or 39%, in a few tests in MP2).", "thermal_terms": "Ideal gases at 1 bar, of rigid rotors with unscaled harmonic vibrations, each in one conformer. The entropy of modes under about 100 cm⁻¹ is damped by Grimme's formula. All the methods share these terms.", "rates": "Transition-state theory from the free reactants over each saddle, with Eckart's tunnelling. That is in series with their meeting, as hard spheres 5 Å across, and with the products' parting, by detailed balance with such a meeting (or for a single product, with its falling apart at kT/h). They're forward rates, in the limit of high pressure, with any complex in a steady state. An error of 10 kJ/mol changes one eightfold at 300 °C. The shared entropies' error can be tenfold too, and isn't in the spread."}, "known_errors": ["Against measurements on small molecules, ωB97M-V missed three of our five marks. Its reaction enthalpies are off by 7 kJ/mol on average (8%) in 27 cases with no transition metal, which passed, and by 20 (24%) in 14 with one, which missed. Its 16 rates of abstraction are off threefold on average, which passed. Its 12 other rates are off twentyfold, and their changes between like cases by 106%, which missed. The worst are its only two of transition metals: Ti(NMe2)4 with NH3 is ten million times too slow, for no known reason, and Fe(CO)4 with H2, which changes spin, 20,000 times too fast. Its 20 activation energies are off by 7 kJ/mol (42%), which missed. In that order CCSD(T), which lacks that Ti case, is off by 6%, 16%, elevenfold, eightfold and 21%. Four more cases have no calculated rate. Nearly all the rates are of silanes and germanes, and none is of Mo, W, Ru, Rh or Ir, nor of an exchange between centres, a silylation, an addition to an oxo or a transfer of O.", "In 47 random cases with a rate, most of them small, a separate search from other random starts gave one over ten times higher in 1 (2%), by 300,000 times, and over ten times lower in 2.", "DFT refines only the potential's lowest saddle for a stage, unless that fails. "], "molecules": {"BCl3": {"spin": "singlet", "reacting_bonds": ["B–Cl 1.74 Å, order 1.33"], "charges_e": ["B +0.16"], "dipole_D": 0.0, "symmetry_number": 6}, "Si2Cl6": {"spin": "singlet", "reacting_bonds": ["Si–Si 2.31 Å, order 0.90"], "charges_e": ["Si +0.24"], "dipole_D": 0.0, "symmetry_number": 6}, "BCl2SiCl3": {"spin": "singlet", "reacting_bonds": ["B–Si 2.01 Å, order 0.90"], "charges_e": ["B +0.06"], "dipole_D": 0.88, "symmetry_number": 2}, "SiCl4": {"spin": "singlet", "reacting_bonds": ["Si–Cl 2.02 Å, order 1.25"], "charges_e": ["Si +0.34"], "dipole_D": 0.01, "symmetry_number": 12}}, "reaction_enthalpy_at_298_K_kJ_mol": {"ωB97M-V": -4.6, "PW6B95-D3(BJ)": 1.2, "PBE0-D3(BJ)": 3.8, "r²SCAN-D4": 0.1, "CCSD(T)": -4.8, "range": "8.6 kJ/mol, of values near zero", "signs": "differ"}, "of_which_zero_point_kJ_mol": 0.3, "reaction_entropy_at_298_K_J_mol_K": 10.3, "ωB97M-V_reaction_free_energy_at_1_bar_kJ_mol": {"100 °C": -8.7, "200 °C": -10.2, "300 °C": -11.7, "400 °C": -13.2}, "paths": [{"whole_spin": "singlet", "tries": 192, "path": "The lowest found. A lower one may exist.", "stages": [{"saddle_between": "the reactants' complex and the products' complex, by descents in DFT", "imaginary_mode_cm-1": "155i", "enthalpy_over_the_free_reactants_at_298_K_kJ_mol": {"ωB97M-V": 234.9, "PW6B95-D3(BJ)": 218.6, "PBE0-D3(BJ)": 224.1, "r²SCAN-D4": 235.2, "CCSD(T)": 254.8, "range": "36.2 kJ/mol, 16% of their mean size", "signs": "agree"}, "of_which_zero_point_kJ_mol": 0.9, "entropy_at_298_K_J_mol_K": -188.3, "parting": ["B–Cl 1.83 Å, order 1.05", "Si–Si 2.76 Å, order 0.42"], "forming": ["B–Si 2.37 Å, order 0.45", "Si–Cl 2.56 Å, order 0.35"], "other_bonds_between_the_two": ["Cl–Si 2.59 Å, order 0.33", "B–Si 2.38 Å, order 0.28"], "charge_on_the_first_reactants_atoms_e": -0.03, "structure_Å": "Cl 0.00 0.00 0.00; B 1.04 -0.42 -1.44; Cl 1.71 -2.11 -1.33; Cl 2.29 0.80 -1.78; Cl -0.42 1.93 -3.14; Si -0.07 -0.04 -3.50; Cl 1.54 -0.47 -4.65; Cl -1.63 -0.55 -4.72; Si -0.83 -1.88 -1.58; Cl -0.71 -3.21 -3.12; Cl -1.01 -3.06 0.07; Cl -2.60 -0.89 -1.66"}]}], "rates": {"°C": [100, 200, 300, 400], "log10_rate_constant_cm3_per_molecule_and_s": {"ωB97M-V": [-49.1, -42.0, -37.3, -33.9], "PW6B95-D3(BJ)": [-46.8, -40.2, -35.8, -32.6], "PBE0-D3(BJ)": [-47.6, -40.8, -36.3, -33.1], "r²SCAN-D4": [-49.2, -42.0, -37.3, -33.9], "CCSD(T)": [-51.9, -44.2, -39.1, -35.5], "range": [5.1, 4.0, 3.3, 2.9]}, "ωB97M-V_log10_chance_per_collision": [-39.5, -32.4, -27.7, -24.4], "ωB97M-V_limited_at_300_°C_by": "a saddle", "ωB97M-V_tunnelling_factor_at_the_highest_saddle": [1.0, 1.0, 1.0, 1.0]}, "run_times": ["search over shapes, conformers and spins, with the learned potential OrbMol-v2, 4 runs (4 to 8 atoms): 10 to 23 s each on 4 vCPUs (AMD EPYC, Intel Xeon).", "ωB97X-D3(BJ) relaxations and vibrations, and single points in four functionals, in PySCF (4 atoms): 66 s on 4 vCPUs (AMD EPYC).", "ωB97X-D3(BJ) relaxations and vibrations, and single points in four functionals, in PySCF, 3 runs (5 to 8 atoms): 105 to 576 s each on 8 vCPUs (AMD EPYC).", "search for a reaction's path, with the learned potential OrbMol-v2, 2 runs (12 atoms): 319 to 549 s each on 16 vCPUs (AMD EPYC).", "ωB97X-D3(BJ) saddle search and vibrations, and single points in four functionals, in PySCF (12 atoms): 4,083 s on 32 vCPUs (AMD EPYC).", "CCSD(T) in a triple-zeta basis, and MP2 in that and a quadruple-zeta one, in PySCF (12 atoms): 8,972 s on 32 vCPUs (Intel Xeon).", "CCSD(T) in a triple-zeta basis, and MP2 in that and a quadruple-zeta one, in PySCF (4 atoms): 63 s on 4 vCPUs (AMD EPYC).", "CCSD(T) in a triple-zeta basis, and MP2 in that and a quadruple-zeta one, in PySCF, 2 runs (7 to 8 atoms): 585 to 1,452 s each on 16 vCPUs (AMD EPYC).", "CCSD(T) in a triple-zeta basis, and MP2 in that and a quadruple-zeta one, in PySCF (5 atoms): 164 s on 8 vCPUs (AMD EPYC)."]}